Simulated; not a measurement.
{"material": "P-62m SrAs(10-10) on P6₃22 CaTa₄O₁₁(10-12)", "family": "junctions of semiconductors and insulators", "design": {"substrate": "CaTa4O11", "film": "SrAs", "fit": 1}, "method": "One abrupt interface between two stoichiometric slabs in vacuum, at 0 K, with the film strained to the substrate. Indices are on the axes of each space group's standard setting. Each crystal was relaxed beforehand in r²SCAN+rVV10 in VASP. The learned potential PET-MAD ranked its faces and endings, and with D3 chose the arrangement, and but for magnetic metals and some other magnets set the film's thinning and inner displacements and each slab's far face, which DFT holds as they are. r²SCAN+rVV10 in our DFT code (PAW, 480 eV, dipole correction) relaxed up to 6 Å on each side of the interface, and the same atoms of each slab alone, for up to three pairs of endings. The values are those of the pair with the highest work of separation less the cost of its two cuts, which is the potential's less what the bare slabs gain in DFT. That pair's bare substrate is then looked up in a table, made once beforehand, of the slabs that this library's calculations relaxed for the same cut of that face. The lowest in the same cell and on the same k-mesh is taken, unless one on another mesh, or in a smaller cell that tiles this one, is clearly lower. Any with more paired anions is passed over. The table's slab is run as it stands, in this cell and on this k-mesh, and here it's 0.23 J/m² lower than the search's own. So the work of separation, the substrate's bare levels and the dipole are that slab's. The bare film is the search's own, and may not be its lowest. The field that carries the joined cell's band edges to the interface is still fitted with the search's own slab. Band edges are those of the unstrained bulk crystals in HSE06, plus any spin–orbit shift, lined up by the atoms' potentials in each slab's middle, and followed to the interface along any field there. The spin–orbit shifts of CaTa₄O₁₁ and SrAs are from r²SCAN in VASP.", "check_against_measurements": {"summary": "The valence offsets were compared with published measurements on 103 pairs, whatever face was measured, and the conduction offsets on 40, many of them derived from measured gaps. They were 0.91 and 0.93 eV off (root mean square). Half of the valence offsets were within 0.38 eV, but 19 missed by over 1 eV, and the worst by 3.9 eV. Sorted afterwards, those with a face that is said to be made neutral by a partly filled plane, or with a warning of a field, did no better than predicting no change, and those with a gap of over 6 eV were about 1.2 eV off. The work and the dipole are unchecked. About a fifth of the library was added after this comparison: most of its magnets, ordered alloys and semimetals, every crystal of over 24 atoms, and those with Pr, Nd or a noble gas.", "properties": {"valence offset": {"bar": "missed, with a mean error in a change of 0.92 eV, against a bar of 0.35 and 1.76 for predicting no change", "least_change_taken_as_resolved": "0.95 eV"}, "conduction offset": {"bar": "missed, with a mean error in a change of 0.70 eV, against a bar of 0.35 and 1.42 for predicting no change", "least_change_taken_as_resolved": "0.95 eV"}}}, "warnings": ["Only those faces of CaTa₄O₁₁ that have small cells were tried, so it may have one of lower energy.", "Nothing tests how far the two crystals would react in time, or whether this interface could be grown. Other faces, endings or oxygen contents can give very different values."], "caution": "Some of these results are doubtful; see the notes after them.", "substrate": {"formula": "CaTa4O11", "space_group": "P6_322", "lattice_lengths_A": [6.202, 6.202, 12.276], "face": "(10-12)", "cells_in_the_ending": 1, "outer_planes_before_relaxing": "Ta₂O₂, O₆ at 0.6 Å, CaTaO at 1.0 Å, Ta₂O₃ at 1.6 Å", "on_the_relaxed_bare_face": "each element's outermost atom lies at a depth of 0.0 Å for O, 0.8 Å for Ta and 1.2 Å for Ca", "hse06_gap_eV": 4.95, "r2scan_rvv10_gap_without_spin_orbit_coupling_eV": 4.12, "spin_orbit_coupling_included": true, "bare_ionisation_energy_eV": 7.98, "bare_electron_affinity_eV": 3.04}, "film": {"formula": "SrAs", "space_group": "P-62m", "lattice_lengths_A": [8.263, 8.263, 6.242], "face": "(10-10)", "cells_in_the_ending": 1, "outer_planes_before_relaxing": "SrAs₂, Sr at 0.3 Å, Sr₂As₂ at 2.5 Å", "on_the_relaxed_bare_face": "each element's outermost atom lies at a depth of 0.0 Å for Sr and 0.0 Å for As", "note": "The lattice lengths are the unstrained crystal's, and the bare levels the strained film's.", "hse06_gap_eV": 0.57, "r2scan_rvv10_gap_without_spin_orbit_coupling_eV": 0.3, "spin_orbit_coupling_included": true, "bare_ionisation_energy_eV": 3.33, "bare_electron_affinity_eV": 2.76}, "fit": "2 cells of SrAs(10-10) on 1 of CaTa₄O₁₁(10-12), with [0001] along [1-210], in 101.2 Å² and 256 atoms; the film is strained by −0.6% and −1.3% in the plane and +0.8% along its normal", "values": {"valence_offset_eV": 4.33, "conduction_offset_eV": -0.05, "work_of_separation_J_per_m2": 1.48, "shortest_distance_across_A": 2.36, "interface_dipole_eV": -0.32, "alignment": "between types I and II, as the two conduction edges are nearly level"}, "standard_errors": {}, "definitions": {"valence_offset_eV": "The film's valence edge less the substrate's.", "conduction_offset_eV": "The film's conduction edge less the substrate's.", "work_of_separation_J_per_m2": "The energy to part the interface into two relaxed slabs, with the film still strained.", "shortest_distance_across_A": "The shortest distance between an atom of the substrate and one of the film.", "interface_dipole_eV": "How far joining raises the film's levels against the substrate's, from where a common vacuum level puts them."}, "search": ["the learned potential PET-MAD, with D3's dispersion, relaxed 32 placings, and has a work of separation of 1.79 J/m² for this one, against its own bare slabs", "CaTa₄O₁₁ ends, before relaxing and in one cell of its face, in Ta₂O₂, O₆ at 0.6 Å, CaTaO at 1.0 Å, Ta₂O₃ at 1.6 Å", "SrAs ends, before relaxing and in one cell of its face, in SrAs₂, Sr at 0.3 Å, Sr₂As₂ at 2.5 Å"], "other_endings": [], "bonding": "shortest distance across 2.36 Å (Sr–O, the film's atom first); contacts within 1.17 times their covalent radii and 0.7 Å of both atoms' shortest: Sr–O 13.8 per nm² at 2.36–3.05 Å, As–Ta 4.0 per nm² at 2.56–2.81 Å", "structure": {"cell_A": [[6.202, 0.0, 0.0], [0.0, 16.313, 0.0], [0.0, 0.0, 61.44]], "symbols": "O O Ta Ta O O O O O O Ca Ta O O Ta Ta O O O O Ca Ta O O O O O O Ta Ta O O O O Ta Ta O O O O O O Ca Ta O O Ta Ta O O O O Ca Ta O O O O O O Ta Ta O O O O Ta Ta O O O O O O Ca Ta O O Ta Ta O O O O Ca Ta O O O O O O Ta Ta O O O O Ta Ta O O O O O O Ca Ta O O Ta Ta O O O O Ca Ta O O O O O O Ta Ta O O O O Ta Ta O O O O O O Ca Ta O O Ta Ta O O O O Ca Ta O O O O O O Ta Ta O O Sr As As Sr Sr Sr As As Sr As As Sr Sr As As Sr Sr Sr As As Sr As As Sr Sr As As Sr Sr Sr As As Sr As As Sr Sr As As Sr Sr Sr As As Sr As As Sr Sr As As Sr Sr Sr As As Sr As As Sr Sr As As Sr Sr Sr As As Sr As As Sr Sr As As Sr Sr Sr As As Sr As As Sr Sr As As Sr Sr Sr As As Sr As As Sr", "substrate_atoms": 160, "positions_from_the_learned_potential_A": [[3.52, 1.74, 6.93], [0.89, 11.97, 7.08], [5.05, 0.98, 7.61], [4.06, 9.02, 7.59], [1.58, 6.74, 7.36], [5.7, 9.68, 7.07], [2.38, 3.98, 7.42], [1.93, 14.85, 7.49], [2.39, 9.68, 7.08], [0.6, 1.58, 7.16], [6.18, 13.73, 8.05], [2.89, 5.69, 8.02], [4.28, 7.17, 7.75], [4.72, 15.5, 7.89], [2.03, 2.24, 8.29], [0.97, 10.57, 8.15], [5.04, 1.66, 9.26], [4.06, 9.75, 9.21], [4.72, 4.85, 8.72], [3.99, 13.25, 8.98], [0.07, 6.83, 9.2], [2.9, 14.9, 8.98], [0.77, 3.16, 9.49], [2.21, 11.35, 9.54], [2.14, 5.8, 9.72], [2.45, 0.59, 9.23], [6.0, 11.69, 9.45], [1.39, 14.0, 9.84], [4.12, 11.6, 10.08], [5.05, 3.53, 10.05], [0.52, 9.09, 9.86], [3.1, 3.09, 9.92], [0.02, 4.86, 10.94], [3.63, 15.09, 11.05], [1.98, 4.36, 11.12], [1.06, 12.55, 11.1], [4.66, 10.33, 11.48], [3.06, 12.35, 11.53], [5.6, 7.31, 11.47], [5.12, 2.34, 11.64], [5.41, 12.98, 11.49], [3.88, 4.76, 11.52], [3.16, 0.92, 11.83], [0.02, 9.19, 11.76], [1.0, 10.89, 12.06], [1.59, 2.92, 12.28], [5.33, 5.7, 12.54], [3.97, 13.86, 12.54], [1.57, 5.7, 12.54], [1.54, 13.86, 12.54], [1.59, 8.48, 12.81], [1.0, 0.51, 13.03], [3.1, 10.37, 13.22], [0.0, 2.21, 13.22], [3.87, 6.58, 13.54], [5.43, 14.73, 13.54], [5.2, 9.15, 13.58], [5.61, 4.07, 13.59], [3.1, 15.36, 13.61], [4.61, 1.19, 13.8], [1.12, 15.13, 14.0], [1.99, 6.97, 14.0], [3.69, 12.61, 14.03], [6.2, 6.56, 14.17], [3.1, 8.38, 14.96], [0.59, 2.33, 15.1], [5.09, 7.97, 15.13], [4.22, 16.12, 15.13], [1.51, 13.75, 15.33], [0.0, 15.89, 15.52], [2.51, 10.87, 15.54], [2.1, 5.79, 15.55], [2.33, 0.21, 15.59], [0.77, 8.36, 15.59], [6.2, 4.57, 15.91], [3.1, 12.73, 15.91], [4.1, 14.43, 16.1], [4.69, 6.46, 16.32], [2.23, 9.24, 16.59], [0.87, 1.08, 16.59], [4.67, 9.24, 16.59], [4.64, 1.08, 16.59], [4.69, 12.01, 16.85], [4.1, 4.05, 17.07], [0.0, 13.91, 17.26], [3.1, 5.75, 17.26], [0.77, 10.11, 17.59], [2.33, 1.96, 17.59], [2.1, 12.69, 17.62], [2.51, 7.6, 17.63], [6.2, 2.58, 17.65], [1.51, 4.73, 17.84], [4.22, 2.35, 18.04], [5.09, 10.51, 18.04], [0.59, 16.14, 18.07], [3.1, 10.1, 18.22], [0.0, 11.92, 19.0], [3.69, 5.87, 19.15], [1.99, 11.5, 19.17], [1.12, 3.35, 19.17], [4.61, 0.97, 19.37], [3.1, 3.12, 19.56], [5.61, 14.41, 19.59], [5.2, 9.32, 19.59], [5.43, 3.74, 19.63], [3.87, 11.9, 19.63], [3.1, 8.11, 19.95], [6.2, 16.26, 19.95], [1.0, 1.65, 20.15], [1.59, 10.0, 20.37], [5.33, 12.78, 20.63], [3.97, 4.62, 20.63], [1.57, 12.78, 20.63], [1.54, 4.62, 20.63], [1.59, 15.55, 20.89], [1.01, 7.61, 21.14], [3.14, 1.14, 21.26], [0.01, 9.33, 21.3], [3.89, 13.7, 21.61], [5.44, 5.46, 21.54], [5.21, 16.22, 21.68], [5.6, 11.15, 21.67], [3.07, 6.15, 21.81], [4.58, 8.33, 21.95], [1.04, 5.87, 21.98], [2.03, 14.05, 22.02], [3.64, 3.39, 22.13], [0.03, 13.67, 22.27], [3.07, 15.47, 23.12], [0.55, 9.44, 23.24], [5.08, 15.01, 23.27], [4.1, 7.06, 23.3], [1.5, 4.53, 23.36], [6.17, 6.64, 23.57], [2.52, 1.69, 23.99], [2.15, 12.77, 23.49], [2.41, 7.58, 24.0], [0.76, 15.48, 23.9], [6.13, 11.74, 23.89], [3.07, 3.57, 24.06], [4.09, 5.32, 24.32], [4.65, 13.54, 24.4], [2.27, 16.25, 24.84], [0.58, 8.13, 24.73], [4.64, 0.02, 24.67], [4.76, 8.09, 24.88], [4.95, 2.85, 24.65], [3.96, 11.04, 25.03], [0.15, 4.77, 25.18], [2.82, 12.69, 25.28], [0.76, 0.83, 25.97], [3.58, 8.69, 27.27], [2.27, 3.88, 25.75], [2.64, 14.59, 25.83], [0.19, 9.57, 26.04], [1.2, 12.07, 25.71], [4.56, 10.05, 26.53], [5.16, 1.46, 25.87], [0.96, 6.95, 26.19], [3.47, 0.74, 26.61], [1.08, 5.28, 54.51], [2.93, 15.74, 54.41], [5.43, 15.74, 54.4], [4.18, 2.1, 54.24], [4.18, 6.07, 52.03], [1.08, 0.6, 52.09], [2.33, 3.53, 52.17], [6.03, 3.53, 52.17], [4.18, 2.29, 49.85], [2.91, 7.61, 49.68], [5.46, 7.62, 49.68], [1.08, 4.98, 49.53], [1.08, 0.9, 47.44], [2.91, 3.53, 47.29], [5.46, 3.54, 47.29], [4.18, 6.36, 47.12], [4.18, 2.02, 44.88], [1.08, 4.72, 44.88], [2.32, 7.63, 44.88], [6.04, 7.63, 44.88], [4.18, 6.36, 42.64], [2.91, 3.53, 42.47], [5.46, 3.54, 42.47], [1.08, 0.9, 42.32], [1.08, 4.98, 40.23], [2.91, 15.77, 40.08], [5.46, 15.77, 40.08], [4.18, 2.29, 39.91], [4.18, 6.1, 37.67], [1.08, 0.64, 37.67], [2.32, 3.55, 37.67], [6.04, 3.55, 37.67], [4.18, 2.29, 35.43], [2.91, 7.61, 35.26], [5.46, 7.62, 35.26], [1.08, 4.98, 35.11], [1.08, 0.9, 33.01], [2.91, 3.53, 32.86], [5.46, 3.54, 32.86], [4.18, 6.36, 32.69], [4.28, 1.99, 30.57], [0.78, 4.83, 30.34], [2.32, 7.54, 30.61], [6.08, 7.7, 30.55], [3.3, 6.32, 26.53], [3.76, 4.66, 29.12], [5.39, 3.25, 27.83], [2.06, 2.33, 27.63], [1.08, 13.44, 54.51], [2.93, 7.59, 54.41], [5.43, 7.58, 54.4], [4.18, 10.26, 54.24], [4.18, 14.23, 52.03], [1.08, 8.76, 52.09], [2.33, 11.69, 52.17], [6.03, 11.69, 52.17], [4.18, 10.44, 49.85], [2.91, 15.77, 49.68], [5.46, 15.77, 49.68], [1.08, 13.14, 49.53], [1.08, 9.06, 47.44], [2.91, 11.69, 47.29], [5.46, 11.69, 47.29], [4.18, 14.52, 47.12], [4.18, 10.18, 44.88], [1.08, 12.87, 44.88], [2.32, 15.78, 44.88], [6.04, 15.79, 44.88], [4.18, 14.52, 42.64], [2.91, 11.69, 42.47], [5.46, 11.7, 42.47], [1.08, 9.06, 42.32], [1.08, 13.14, 40.23], [2.91, 7.61, 40.08], [5.46, 7.62, 40.08], [4.18, 10.44, 39.91], [4.18, 14.26, 37.67], [1.08, 8.79, 37.67], [2.32, 11.71, 37.67], [6.04, 11.71, 37.67], [4.18, 10.44, 35.43], [2.91, 15.77, 35.26], [5.46, 15.77, 35.26], [1.08, 13.14, 35.11], [1.08, 9.06, 33.01], [2.91, 11.69, 32.86], [5.46, 11.69, 32.86], [4.18, 14.52, 32.69], [4.18, 10.05, 30.5], [1.1, 12.96, 30.47], [2.26, 15.94, 30.33], [5.99, 15.73, 30.42], [3.99, 14.92, 27.95], [3.08, 11.88, 28.0], [5.53, 11.69, 28.25], [1.32, 9.0, 28.12]], "relaxed_positions_A": [[3.52, 1.74, 6.93], [0.89, 11.97, 7.08], [5.05, 0.98, 7.61], [4.06, 9.02, 7.59], [1.58, 6.74, 7.36], [5.7, 9.68, 7.07], [2.38, 3.98, 7.42], [1.93, 14.85, 7.49], [2.39, 9.68, 7.08], [0.6, 1.58, 7.16], [6.18, 13.73, 8.05], [2.89, 5.69, 8.02], [4.28, 7.17, 7.75], [4.72, 15.5, 7.89], [2.03, 2.24, 8.29], [0.97, 10.57, 8.15], [5.04, 1.66, 9.26], [4.06, 9.75, 9.21], [4.72, 4.85, 8.72], [3.99, 13.25, 8.98], [0.07, 6.83, 9.2], [2.9, 14.9, 8.98], [0.77, 3.16, 9.49], [2.21, 11.35, 9.54], [2.14, 5.8, 9.72], [2.45, 0.59, 9.23], [6.0, 11.69, 9.45], [1.39, 14.0, 9.84], [4.12, 11.6, 10.08], [5.05, 3.53, 10.05], [0.52, 9.09, 9.86], [3.1, 3.09, 9.92], [0.02, 4.86, 10.94], [3.63, 15.09, 11.05], [1.98, 4.36, 11.12], [1.06, 12.55, 11.1], [4.66, 10.33, 11.48], [3.06, 12.35, 11.53], [5.6, 7.31, 11.47], [5.12, 2.34, 11.64], [5.41, 12.98, 11.49], [3.88, 4.76, 11.52], [3.16, 0.92, 11.83], [0.02, 9.19, 11.76], [1.0, 10.89, 12.06], [1.59, 2.92, 12.28], [5.33, 5.7, 12.54], [3.97, 13.86, 12.54], [1.57, 5.7, 12.54], [1.54, 13.86, 12.54], [1.59, 8.48, 12.81], [1.0, 0.51, 13.03], [3.1, 10.37, 13.22], [0.0, 2.21, 13.22], [3.87, 6.58, 13.54], [5.43, 14.73, 13.54], [5.2, 9.15, 13.58], [5.61, 4.07, 13.59], [3.1, 15.36, 13.61], [4.61, 1.19, 13.8], [1.12, 15.13, 14.0], [1.99, 6.97, 14.0], [3.69, 12.61, 14.03], [6.2, 6.56, 14.17], [3.1, 8.38, 14.96], [0.59, 2.33, 15.1], [5.09, 7.97, 15.13], [4.22, 16.12, 15.13], [1.51, 13.75, 15.33], [0.0, 15.89, 15.52], [2.51, 10.87, 15.54], [2.1, 5.79, 15.55], [2.33, 0.21, 15.59], [0.77, 8.36, 15.59], [6.2, 4.57, 15.91], [3.1, 12.73, 15.91], [4.1, 14.43, 16.1], [4.69, 6.46, 16.32], [2.23, 9.24, 16.59], [0.87, 1.08, 16.59], [4.67, 9.24, 16.59], [4.64, 1.08, 16.59], [4.69, 12.01, 16.85], [4.1, 4.05, 17.07], [0.0, 13.91, 17.26], [3.1, 5.75, 17.26], [0.77, 10.11, 17.59], [2.33, 1.96, 17.59], [2.1, 12.69, 17.62], [2.51, 7.6, 17.63], [6.2, 2.58, 17.65], [1.51, 4.73, 17.84], [4.22, 2.35, 18.04], [5.09, 10.51, 18.04], [0.59, 16.14, 18.07], [3.1, 10.1, 18.22], [0.0, 11.92, 19.0], [3.69, 5.87, 19.15], [1.99, 11.5, 19.17], [1.12, 3.35, 19.17], [4.61, 0.97, 19.37], [3.1, 3.12, 19.56], [5.61, 14.41, 19.59], [5.2, 9.32, 19.59], [5.43, 3.74, 19.63], [3.87, 11.9, 19.63], [3.1, 8.11, 19.95], [6.2, 16.26, 19.95], [1.0, 1.65, 20.15], [1.59, 10.0, 20.37], [5.33, 12.78, 20.63], [3.97, 4.62, 20.63], [1.57, 12.78, 20.63], [1.54, 4.62, 20.63], [1.59, 15.55, 20.89], [1.01, 7.6, 21.13], [3.14, 1.12, 21.34], [0.02, 9.31, 21.33], [3.89, 13.69, 21.59], [5.46, 5.45, 21.53], [5.22, 16.21, 21.67], [5.6, 11.14, 21.65], [3.08, 6.15, 21.81], [4.59, 8.31, 21.94], [1.05, 5.87, 22.0], [2.02, 14.06, 22.06], [3.64, 3.41, 22.11], [0.03, 13.64, 22.26], [3.1, 15.47, 23.1], [0.56, 9.44, 23.22], [5.12, 15.0, 23.27], [4.1, 7.05, 23.32], [1.51, 4.55, 23.37], [6.16, 6.66, 23.56], [2.53, 1.68, 23.89], [2.18, 12.76, 23.48], [2.41, 7.61, 23.99], [0.81, 15.42, 23.83], [6.15, 11.75, 23.87], [3.08, 3.55, 24.06], [4.08, 5.33, 24.34], [4.67, 13.53, 24.39], [2.35, 16.25, 24.83], [0.6, 8.12, 24.76], [4.66, 0.01, 24.64], [4.77, 8.16, 24.85], [4.94, 2.84, 24.62], [3.97, 11.0, 24.94], [0.14, 4.74, 25.2], [2.85, 12.66, 25.3], [0.79, 0.81, 25.9], [3.51, 8.69, 27.19], [2.26, 3.8, 25.75], [2.66, 14.57, 25.79], [0.24, 9.54, 26.03], [1.22, 12.06, 25.69], [4.54, 10.0, 26.43], [5.2, 1.47, 25.87], [0.92, 6.86, 26.15], [3.45, 0.73, 26.5], [1.1, 5.24, 54.51], [2.95, 15.71, 54.41], [5.45, 15.7, 54.4], [4.2, 2.07, 54.24], [4.2, 6.04, 52.03], [1.1, 0.57, 52.09], [2.35, 3.49, 52.17], [6.05, 3.5, 52.17], [4.2, 2.25, 49.85], [2.93, 7.58, 49.68], [5.48, 7.58, 49.68], [1.1, 4.95, 49.53], [1.1, 0.87, 47.44], [2.93, 3.5, 47.29], [5.48, 3.5, 47.29], [4.2, 6.33, 47.12], [4.2, 1.99, 44.88], [1.1, 4.68, 44.88], [2.34, 7.59, 44.88], [6.06, 7.6, 44.88], [4.2, 6.33, 42.64], [2.93, 3.5, 42.47], [5.48, 3.5, 42.47], [1.1, 0.87, 42.32], [1.1, 4.95, 40.22], [2.93, 15.73, 40.07], [5.48, 15.74, 40.08], [4.2, 2.25, 39.9], [4.2, 6.06, 37.67], [1.1, 0.6, 37.67], [2.34, 3.51, 37.67], [6.06, 3.52, 37.67], [4.2, 2.25, 35.43], [2.93, 7.58, 35.26], [5.48, 7.58, 35.26], [1.1, 4.95, 35.11], [1.1, 0.87, 33.01], [2.93, 3.5, 32.86], [5.48, 3.5, 32.86], [4.2, 6.33, 32.69], [4.3, 1.95, 30.6], [0.81, 4.81, 30.4], [2.39, 7.48, 30.52], [6.11, 7.7, 30.53], [3.26, 6.28, 26.6], [3.84, 4.67, 29.12], [5.36, 3.1, 27.84], [2.09, 2.25, 27.7], [1.1, 13.4, 54.51], [2.95, 7.55, 54.41], [5.45, 7.54, 54.4], [4.2, 10.22, 54.24], [4.2, 14.19, 52.03], [1.1, 8.72, 52.09], [2.35, 11.65, 52.17], [6.05, 11.66, 52.17], [4.2, 10.41, 49.85], [2.93, 15.73, 49.68], [5.48, 15.74, 49.68], [1.1, 13.1, 49.53], [1.1, 9.03, 47.44], [2.93, 11.65, 47.29], [5.48, 11.66, 47.29], [4.2, 14.49, 47.12], [4.2, 10.14, 44.88], [1.1, 12.84, 44.88], [2.34, 15.75, 44.88], [6.06, 15.75, 44.88], [4.2, 14.49, 42.64], [2.93, 11.66, 42.47], [5.48, 11.66, 42.47], [1.1, 9.03, 42.32], [1.1, 13.1, 40.22], [2.93, 7.58, 40.07], [5.48, 7.58, 40.08], [4.2, 10.41, 39.9], [4.2, 14.22, 37.67], [1.1, 8.76, 37.67], [2.34, 11.67, 37.67], [6.06, 11.67, 37.67], [4.2, 10.41, 35.43], [2.93, 15.73, 35.26], [5.48, 15.74, 35.26], [1.1, 13.1, 35.11], [1.1, 9.03, 33.01], [2.93, 11.65, 32.86], [5.48, 11.66, 32.86], [4.2, 14.49, 32.69], [4.22, 10.04, 30.49], [1.12, 12.92, 30.48], [2.29, 15.93, 30.25], [6.0, 15.67, 30.43], [4.07, 14.9, 27.94], [3.13, 11.85, 27.97], [5.57, 11.65, 28.15], [1.29, 9.03, 28.17]], "largest_force_eV_per_A": 0.075}, "notes_on_the_results": {"warnings": ["The slab of CaTa₄O₁₁ carries a field, by which its levels are put 0.13 eV lower at the interface than in its middle. The values are less sure for that.", "The slab of SrAs carries a field, by which its levels are put 0.30 eV higher at the interface than in its middle. The values are less sure for that.", "The joined cell has rearranged, moving an atom of O in CaTa₄O₁₁ by 2.0 Å and an atom of Sr in SrAs by 1.9 Å, and another search could end elsewhere.", "The crystals have begun to react or mix, and the values include that. These atoms have lost at least half of their shortest bonds to their own crystal, and are bonded to the other: 1 O of CaTa₄O₁₁ (from Ta to Sr) and 1 Sr of SrAs (from As to O).", "Alone, the slab of CaTa₄O₁₁ has rearranged, moving an atom of O by 2.0 Å. Its bare levels are that slab's, and the work is measured against it.", "The method joins the film to the table's slab again only where under 0.5 J/m² of work is left, so this joined cell is the search's own, and may not be the lowest. A lower one would have a higher work, and could have another line-up and dipole.", "The comparison with measurements had each search's own bare slabs and joined cell, so it doesn't test a work that is found this way."]}, "run_times": ["structure search with the learned potential PET-MAD and D3 (256 atoms): 781 s on 16 vCPUs (AMD EPYC).", "r²SCAN+rVV10 potentials and edges of a bulk crystal in our DFT code, 2 runs (12 to 32 atoms): 8 to 14 s each on 16 vCPUs (AMD EPYC).", "HSE06 band edges of a bulk crystal in our DFT code (32 atoms): 20 s on 60 vCPUs (AMD EPYC).", "HSE06 band edges of a bulk crystal in our DFT code (12 atoms): 22 s on 16 vCPUs (AMD EPYC).", "r²SCAN+rVV10 relaxation of a slab in our DFT code (256 atoms): 1,293 s on 60 vCPUs (Intel Xeon).", "r²SCAN+rVV10 single point of a slab in our DFT code (256 atoms): 443 s on 60 vCPUs (Intel Xeon).", "r²SCAN+rVV10 relaxation of a slab in our DFT code, 2 runs (96 to 160 atoms): 332 to 368 s each on 16 vCPUs (Intel Xeon).", "r²SCAN+rVV10 single point of a slab in our DFT code, 2 runs (96 to 160 atoms): 116 to 181 s each on 16 vCPUs (Intel Xeon).", "r²SCAN+rVV10 single point of the table's slab in our DFT code (160 atoms): 104 s on 16 vCPUs (AMD EPYC).", "HSE06 band edges of CaTa₄O₁₁, at listed points and over the zone, in our DFT code (32 atoms): 94 s on 16 vCPUs (AMD EPYC).", "HSE06 band edges of SrAs, at listed points and over the zone, in our DFT code (12 atoms): 28 s on 16 vCPUs (Intel Xeon)."]}